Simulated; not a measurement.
{"property": "cleavage", "host": "GaAs", "host_structure": "zinc-blende", "plane": "(1 0 0)", "series": ["The cleavage of zinc-blende GaAs", "The cleavage of zinc-blende crystals on (1 0 0)"], "definition": "The work of separation is the energy to part the crystal at a cut, per unit area, and so is the sum of the two new faces' energies. The rigid one moves the two sides apart with no atom relaxed, and the traction is its slope with the opening. The cut is the one with the lowest relaxed work that was found in the plane's own cell, and the lowest work also counts any wider cell that was searched. Griffith's toughness is the stress intensity at which a sharp mode-I crack on this plane releases the lowest work, by anisotropic elasticity in plane strain. It is given as a range over the directions of the crack's front. It leaves out lattice trapping and plastic flow, so a ductile metal's real toughness is far higher. The z axis is the plane's normal, so a slab's upper face is (1 0 0).", "method": "r²SCAN in VASP 6.6.1 (a patched build), on 14 atoms that are 19.8 Å thick, in a cell of 4.01 × 4.01 Å, with about 12.5 Å of vacuum once they're apart. The learned potential PET-MAD ranked 1 cut of the plane's own cell, and searched the lowest for other forms, in 58 relaxations from shakes and bursts of heat. It searched 3 doubled cells and the 2×2 one likewise, for reconstructions and stepped cuts, in 6302 more. r²SCAN then relaxed the starts that are listed, and every value and structure here is DFT's. No atom was added or removed, and a reconstruction of a longer period would be missed. Proposed forms in which a layer peels off were left out, since in a metastable crystal they begin another phase. So were clean faces on which the search's heat or hard shakes had put an atom on another element's site, or sunk one metal below another, which takes diffusion. The slab's middle, with 4 of its atoms, was held as in the crystal. The rest was relaxed on 32 k-points, and the energy is on 81 k-points, with Gaussian smearing of 0.1 eV and, where its faces differ, a dipole correction. A relaxation had that only if the slab has a gap and its two vacuum levels differ by over 1 eV. The closed cell has the same points in the plane, and its cut was opened by lengthening its third vector, with fewer points along that as it opens. All values are from plane waves to 600 eV and the PAW datasets Ga_h and As_d. Stresses were corrected for the basis's Pulay stress. Moments, parallel on each face, were tried on the atoms that lose bonds, in the rigid cut and in any low slab with a gap under 0.6 eV. A magnetic state is given if it's over 4 meV lower, so where moments are just setting in, a traction can be too high by a few per cent of the peak. PBEsol and r²SCAN+rVV10 repeated the key energies, and the traction at r²SCAN's peak, as single points on its structures, strained to their own lattices, but for r²SCAN+rVV10, which is on r²SCAN's. HSE06 repeated the relaxed work on the unstrained structures and 16 k-points, with r²SCAN's change to the finer mesh added. The other functionals had the starting moments of r²SCAN's magnetic states, and tried no others. Bader's charges are from critic2. Neighbours are listed out to 3.00 Å, or to 1.22 times the nearest one's distance if that is more, and gaps are those on the k-mesh. There is no spin–orbit coupling, zero-point motion or temperature.", "known_errors": "On the cases calculated so far, the main method missed its check against published measurements, most of them taken from abstracts or at second hand: Griffith's toughness was off by 31% (0.18 MPa√m) at the median of 37 measured planes of brittle crystals, and too low in 25, and the order was right in 92% of the pairs whose measurements differ by over 30%. The plane of lowest toughness was one that is seen to cleave most readily in 36 of 47 crystals. In a sample of planes, a finer k-mesh or a thicker slab moved the work by under 1%, but by 3% where a face reconstructs deeply. Single points in a second code, our DFT code, on the same structures gave most works within 2%, and all within about 4%. With dispersion a slab still attracts its images: twice the vacuum raised such functionals' works by up to 0.013 J/m², which is 3% of a layered crystal's. A harder search of the wider cells was then added wherever a wider form competes, except in metallic elements, but such a plane may have a still lower one. The traction is that of the cut of the lowest rigid work, and on the learned potential another cut's peak is over 10% lower in 4% of planes.", "doubts": ["Some of these results are doubtful; see the notes after them."], "rigid_work_of_separation_J_per_m2": {"r2SCAN": 3.72, "PBEsol": 3.54, "r2SCAN+rVV10": 4.0}, "relaxed_work_of_separation_J_per_m2": {"r2SCAN": 3.52, "PBEsol": 3.26, "r2SCAN+rVV10": 3.79, "HSE06": 3.61}, "relaxed_work_of_separation_in_a_wider_cell_J_per_m2": {"r2SCAN": 1.929, "PBEsol": 1.804, "r2SCAN+rVV10": 2.19, "HSE06": 1.834}, "agreement_on_the_lowest_work": "The methods span 0.386 J/m², or 20% of their mean size.", "peak_traction_GPa": {"r2SCAN": 26.3, "PBEsol": 23.8, "r2SCAN+rVV10": 26.9}, "agreement_on_the_traction": "The methods span 3.1 GPa, or 12% of their mean size.", "opening_at_the_peak_r2SCAN_ang": 0.71, "Griffith_toughness_r2SCAN_MPa_sqrt_m": [0.47, 0.479], "stiffness_along_the_normal_r2SCAN_GPa": 116, "cut": {"bonds_broken_in_the_cell": "2 Ga–As of 2.46 Å", "outermost_atoms": "1 Ga on the upper face and 1 As on the lower", "gap_between_its_atomic_planes_ang": 1.42, "bonds_broken_per_nm2": 12.4, "rigid_work_per_broken_bond_r2SCAN_eV": 1.87}, "perfect_crystal_r2SCAN": {"space_group": "F-43m (216)", "conventional_cell_to_which_the_indices_refer": {"a_ang": 5.67}, "gap_eV": 0.91, "atoms": [{"element": "As", "neighbours_ang": "4 Ga at 2.455", "bader_charge_e": -0.75}, {"element": "Ga", "neighbours_ang": "4 As at 2.455", "bader_charge_e": 0.75}]}, "rigid_opening_r2SCAN": {"columns": ["opening_ang", "energy_J_per_m2", "traction_GPa", "gap_eV", "largest_moment_muB"], "rows": ["0 | 0.0 | 0.04 | 0.91 | –", "0.15 | 0.074 | 9.4 | 0.77 | –", "0.3 | 0.274 | 16.9 | 0.56 | –", "0.45 | 0.568 | 22.2 | 0.28 | –", "0.6 | 0.926 | 25.6 | 0.0 | –", "0.71 | 1.211 | 26.3 | 0.0 | –", "0.8 | 1.449 | 26.0 | 0.0 | –", "1.05 | 2.047 | 21.1 | 0.0 | –", "1.4 | 2.684 | 14.0 | 0.0 | –", "1.9 | 3.2 | 7.55 | 0.0 | –", "2.6 | 3.508 | 2.63 | 0.0 | 0.12", "3.6 | 3.652 | 0.71 | 0.0 | 0.14", "apart | 3.722 | – | 0.0 | 0.13"]}, "starts_on_the_coarser_mesh_r2SCAN": [{"start": "the rigid cut", "work_J_per_m2": 3.69}, {"start": "the potential's lowest", "work_J_per_m2": 3.52, "ended": "as the one given"}, {"start": "a trial of moments", "work_J_per_m2": 3.66}, {"start": "a shake of the best", "work_J_per_m2": 3.52}, {"start": "the potential's lowest", "cells": 2, "cut": "another, which is stepped", "work_J_per_m2": 1.93}, {"start": "the potential's lowest", "cells": 4, "cut": "another, which is stepped", "work_J_per_m2": 2.22}, {"start": "a trial of moments", "cells": 4, "cut": "another, which is stepped", "work_J_per_m2": 2.2}, {"start": "the potential's lowest", "cells": 4, "work_J_per_m2": 2.18}, {"start": "a shake of the best", "cells": 2, "cut": "another, which is stepped", "work_J_per_m2": 1.93, "ended": "as the one given"}], "relaxed_slab_r2SCAN": {"slab_gap_eV": 0.0, "work_function_eV": {"upper_face": 4.61, "lower_face": 6.13}, "outermost_atoms_of_the_upper_face": [{"element": "Ga", "depth_ang": 0.0, "moved_outwards_ang": -0.19, "moved_sideways_ang": 1.04, "neighbours_ang": "2 As at 2.549", "bader_charge_e": 0.42}, {"element": "As", "depth_ang": 1.17, "moved_outwards_ang": 0.07, "moved_sideways_ang": 0.02, "neighbours_ang": "2 Ga at 2.488, 2 Ga at 2.549", "bader_charge_e": -0.76}], "outermost_atoms_of_the_lower_face": [{"element": "As", "depth_ang": 0.0, "moved_outwards_ang": 0.0, "moved_sideways_ang": 0.04, "neighbours_ang": "2 Ga at 2.445", "bader_charge_e": -0.35}, {"element": "Ga", "depth_ang": 1.4, "moved_outwards_ang": 0.02, "moved_sideways_ang": 0.03, "neighbours_ang": "2 As at 2.445, 2 As at 2.479", "bader_charge_e": 0.65}], "structure": {"cell_ang": [[4.009, 0.0, 0.0], [0.0, 4.009, 0.0], [0.0, 0.0, 30.9]], "atoms_ang": ["As -2.044 -0.001 6.251", "Ga 1.973 2.004 7.651", "As -0.029 2.004 9.109", "Ga 3.982 4.008 10.502", "As 1.982 4.008 11.928", "Ga 6.014 6.013 13.338", "As 4.009 6.013 14.755", "Ga 8.019 8.018 16.172", "As 6.014 8.018 17.590", "Ga 10.050 10.022 19.005", "As 8.046 10.022 20.427", "Ga 12.004 12.027 21.852", "As 10.006 12.027 23.326", "Ga 15.072 14.032 24.492"]}}, "slab_in_the_wider_cell_r2SCAN": {"cell": "5.67 × 5.67 Å", "sort": "a stepped cut, which shares the atoms otherwise between the sides", "slab_gap_eV": 1.15, "ionisation_energy_of_the_highest_filled_level_which_may_be_a_surface_state_eV": 4.96, "outermost_atoms_of_the_upper_face": [{"element": "Ga", "depth_ang": 0.0, "neighbours_ang": "2 As at 2.290", "bader_charge_e": 0.56}, {"element": "As", "depth_ang": 0.15, "neighbours_ang": "1 Ga at 2.289, 2 Ga at 2.532", "bader_charge_e": -0.58}, {"element": "Ga", "depth_ang": 1.67, "neighbours_ang": "2 As at 2.470, 2 As at 2.532", "bader_charge_e": 0.68}], "outermost_atoms_of_the_lower_face": [{"element": "Ga", "depth_ang": 0.0, "neighbours_ang": "2 As at 2.290", "bader_charge_e": 0.56}, {"element": "As", "depth_ang": 0.14, "neighbours_ang": "1 Ga at 2.290, 2 Ga at 2.530", "bader_charge_e": -0.58}, {"element": "As", "depth_ang": 0.14, "neighbours_ang": "1 Ga at 2.290, 2 Ga at 2.530", "bader_charge_e": -0.58}, {"element": "Ga", "depth_ang": 1.66, "neighbours_ang": "2 As at 2.469, 2 As at 2.530", "bader_charge_e": 0.68}], "structure": {"cell_ang": [[4.009, -4.009, 0.0], [4.009, 4.009, 0.0], [0.0, 0.0, 32.3]], "atoms_ang": ["As -4.322 -1.999 7.551", "As 0.249 -1.999 7.551", "Ga -2.036 -1.998 7.410", "Ga -0.032 -4.004 9.069", "As -6.044 -4.010 10.510", "As -2.035 -4.005 10.510", "Ga -4.042 -4.004 9.069", "Ga -2.038 -6.013 11.918", "As -8.048 -6.015 13.341", "As -4.034 -6.015 13.341", "Ga -6.047 -6.013 11.929", "Ga -4.011 -8.020 14.755", "As -10.024 -8.020 16.173", "As -6.015 -8.020 16.173", "Ga -8.020 -8.020 14.755", "Ga -6.015 -10.025 17.590", "As -12.022 -10.023 19.012", "As -8.013 -10.020 19.012", "Ga -10.024 -10.025 17.590", "Ga -7.982 -12.026 20.430", "As -13.997 -12.026 21.852", "As -9.984 -12.025 21.852", "Ga -11.991 -12.026 20.435", "Ga -9.981 -14.030 23.294", "As -15.996 -14.311 24.815", "As -11.986 -13.751 24.815", "Ga -13.990 -14.030 23.295", "Ga -11.985 -16.036 24.963"]}}, "notes_on_the_results": {"doubts": ["From either of two starts, a single point for PBEsol's value kept under half the moments of the state that it repeats, so it may be another magnetic state's.", "The narrow slab relaxed without the dipole correction, though its faces' levels differ by 1.5 eV. With it its ions would move a little, and those levels with them.", "The cut's two faces differ, and charge or a field can pass between them through so thin a slab. The work may then depend on its thickness. The rigid cut has no gap, as is usual for a polar cut, whose work may be much lower with a stepped cut in a larger cell than was searched."]}, "run_times": ["r²SCAN relaxation of the crystal, in VASP (2 atoms): 220 s on 16 vCPUs (AMD EPYC).", "a search of cuts and their faces on the learned potential PET-MAD (14 atoms): 102 s on 16 vCPUs (Intel Xeon).", "r²SCAN relaxation of a slab, in VASP, 7 runs (14 to 28 atoms): 1,188 to 7,209 s each on 16 vCPUs (AMD EPYC, Intel Xeon).", "r²SCAN trial of moments, in VASP, 2 runs (14 atoms): 1,033 to 11,718 s each on 16 vCPUs (AMD EPYC).", "r²SCAN relaxation of a slab, from a shake, in VASP, 2 runs (14 to 28 atoms): 6,050 to 6,509 s each on 16 vCPUs (AMD EPYC).", "r²SCAN single point of the closed cell, in VASP, 2 runs (14 atoms): 128 to 374 s each on 16 vCPUs (AMD EPYC, Intel Xeon).", "r²SCAN single point of a slab, in VASP, 7 runs (14 to 28 atoms): 353 to 3,794 s each on 16 vCPUs (AMD EPYC, Intel Xeon).", "r²SCAN single point of a partly opened cut, in VASP, 11 runs (14 atoms): 601 to 2,523 s each on 16 vCPUs (AMD EPYC, Intel Xeon).", "PBEsol relaxation of the crystal, in VASP (2 atoms): 32 s on 16 vCPUs (AMD EPYC).", "PBEsol single point of the closed cell, in VASP (14 atoms): 113 s on 16 vCPUs (AMD EPYC).", "PBEsol single point of a slab, in VASP, 5 runs (14 to 28 atoms): 275 to 1,492 s each on 16 vCPUs (AMD EPYC).", "PBEsol single point of a partly opened cut, in VASP (14 atoms): 226 s on 16 vCPUs (AMD EPYC).", "r²SCAN+rVV10 single point of the closed cell, in VASP (14 atoms): 237 s on 16 vCPUs (AMD EPYC).", "r²SCAN+rVV10 single point of a slab, in VASP, 4 runs (14 to 28 atoms): 1,886 to 3,854 s each on 16 vCPUs (AMD EPYC).", "r²SCAN+rVV10 single point of a partly opened cut, in VASP (14 atoms): 1,192 s on 16 vCPUs (AMD EPYC).", "HSE06 single point of the closed cell, in VASP (14 atoms): 2,136 s on 32 vCPUs (AMD EPYC).", "HSE06 single point of a slab, in VASP, 3 runs (14 to 28 atoms): 9,626 to 15,676 s each on 32 vCPUs (AMD EPYC, Intel Xeon).", "a search of faces in a wider cell on the learned potential PET-MAD, 10 runs (28 to 56 atoms): 754 to 7,104 s each on 16 vCPUs (AMD EPYC, Intel Xeon).", "r²SCAN relaxation of a slab, in VASP, 10 runs (56 atoms): 6,388 to 26,167 s each on 32 vCPUs (AMD EPYC, Intel Xeon).", "r²SCAN trial of moments, in VASP, 2 runs (56 atoms): 4,512 to 12,477 s each on 32 vCPUs (AMD EPYC).", "r²SCAN phonons and stiffness of the unstrained crystal, in VASP (32 atoms): 3,883 s on 32 vCPUs (AMD EPYC)."]}